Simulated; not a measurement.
{"material": "amorphous As₂₇Ge₇Se₅₆.₁Te₉.₉", "family": "chalcogenide glasses", "design": {"Ge": 7, "As": 27, "Sb": 0, "Si": 0, "Ga": 0, "chalcogens": {"Se": 85, "Te": 15}}, "nominal_atomic_percent": {"As": 27, "Ge": 7, "Se": 56.1, "Te": 9.9}, "method": "One small cell of this glass, which a learned potential quenched from the melt. r²SCAN-D3 in the DFT code relaxed the atoms without spin, in a cell whose volume the potential had set, and HSE06 was run on the result. A gap lies between a cell's highest filled and lowest empty levels at Γ. The gap without tail states leaves about four orbitals per hundred atoms out of each band. The formation energy is from the elements' crystals, with no correction. The quench is many orders of magnitude faster than any real melt's, and the glass has no hydrogen or pores, so a deposited film may be denser or lighter. This composition may crystallise or unmix when it is really melted. In tests r²SCAN-D3 lowered the potential's resting cells by 20 to 75 meV/atom, so the potential's structures are approximate.", "check_against_measurements": "None of these values has been checked against measurements.", "atoms_in_the_cell": {"As": 22, "Ge": 5, "Se": 45, "Te": 8}, "shows_crystalline_order": false, "formation_energy_ev_per_atom": -0.03, "r2scan_gap_ev": 0.993, "r2scan_gap_without_tail_states_ev": 1.499, "hse06_gap_ev": 1.448, "hse06_gap_without_tail_states_ev": 1.987, "relaxation": {"converged": true, "steps": 16, "energy_change_ev": -2.7, "largest_force_left_ev_per_angstrom": 0.039}, "structure_from_the_learned_potential": {"cubic_cell_side_angstrom": 13.598, "positions_angstrom": {"As": [[6.696, 4.097, 1.131], [4.589, 5.966, 5.701], [10.002, 1.981, 9.617], [13.433, 2.85, 9.104], [13.441, 8.242, 1.092], [2.591, 7.511, 3.144], [2.254, 0.992, 4.04], [3.496, 0.323, 10.929], [4.581, 11.801, 13.209], [8.849, 8.255, 10.784], [9.942, 12.763, 12.34], [4.271, 11.645, 5.415], [2.736, 10.157, 9.625], [11.754, 11.346, 3.525], [12.62, 1.783, 3.45], [4.699, 9.636, 8.115], [6.193, 6.981, 12.717], [10.102, 3.962, 3.974], [1.292, 5.585, 4.069], [0.335, 11.072, 6.079], [7.149, 1.65, 7.894], [2.269, 6.999, 10.741]], "Ge": [[6.654, 3.19, 4.493], [8.293, 9.678, 4.158], [3.118, 3.571, 10.063], [12.02, 9.859, 12.402], [6.252, 11.137, 2.395]], "Se": [[6.956, 6.802, 10.432], [12.902, 6.899, 4.536], [3.442, 0.327, 13.346], [7.87, 10.256, 9.792], [7.867, 2.648, 13.191], [11.598, 1.841, 7.783], [11.302, 0.474, 0.255], [2.027, 2.446, 8.254], [10.612, 9.242, 3.955], [5.297, 11.92, 7.713], [10.967, 4.924, 1.917], [4.536, 6.098, 3.273], [1.978, 7.109, 0.836], [3.46, 9.472, 6.053], [7.096, 8.9, 2.261], [6.765, 12.404, 0.461], [5.656, 2.343, 2.494], [4.914, 3.58, 6.07], [7.978, 5.159, 4.114], [1.293, 8.337, 8.989], [3.638, 8.855, 11.451], [0.356, 10.303, 3.827], [2.23, 5.883, 6.252], [11.942, 12.386, 5.709], [3.937, 11.293, 2.723], [3.866, 5.722, 9.434], [2.172, 12.9, 5.948], [7.61, 11.951, 4.175], [0.608, 0.222, 2.476], [12.289, 7.515, 12.659], [8.357, 3.541, 8.737], [12.052, 10.591, 10.157], [9.213, 4.375, 12.336], [4.99, 2.177, 10.492], [11.899, 12.83, 10.892], [0.259, 10.47, 0.16], [1.876, 3.759, 12.113], [0.705, 2.406, 5.179], [11.251, 5.375, 10.051], [7.603, 8.706, 6.224], [9.981, 10.584, 13.384], [13.361, 5.274, 8.985], [8.624, 0.089, 9.009], [5.184, 12.205, 10.874], [5.016, 4.895, 13.16]], "Te": [[8.316, 1.455, 5.502], [9.065, 10.317, 7.561], [10.284, 7.373, 8.744], [11.462, 5.297, 5.848], [13.161, 3.687, 1.665], [10.005, 0.628, 2.425], [8.59, 6.428, 0.224], [13.577, 2.113, 11.685]]}}, "structure_relaxed_by_dft": {"cubic_cell_side_angstrom": 13.598, "positions_angstrom": {"As": [[7.004, 4.451, 1.185], [4.743, 5.789, 5.319], [10.044, 2.037, 9.549], [13.275, 2.917, 9.442], [13.494, 8.211, 1.199], [2.74, 7.541, 3.114], [2.358, 0.69, 4.353], [2.845, 0.396, 11.147], [4.04, 11.588, 13.129], [9.226, 8.238, 10.374], [9.998, 12.808, 12.394], [4.375, 11.71, 5.54], [2.613, 10.339, 9.305], [11.707, 11.524, 3.314], [12.692, 1.509, 3.917], [4.674, 9.508, 8.126], [6.52, 7.137, 12.538], [10.339, 3.871, 3.841], [1.211, 5.856, 4.176], [0.14, 11.112, 6.167], [7.229, 1.661, 7.768], [1.711, 7.218, 10.49]], "Ge": [[6.994, 3.14, 4.318], [7.999, 9.728, 3.864], [2.824, 3.723, 10.505], [12.165, 9.905, 12.486], [5.762, 11.08, 2.2]], "Se": [[7.311, 6.782, 10.289], [12.86, 6.924, 5.136], [2.652, 13.508, 13.502], [8.282, 10.236, 9.357], [8.721, 3.049, 0.295], [11.813, 1.887, 7.844], [11.612, 0.043, 0.407], [1.873, 2.562, 8.622], [10.377, 9.505, 3.817], [5.685, 11.631, 7.589], [11.524, 5.117, 2.113], [4.144, 5.556, 2.984], [2.04, 7.216, 0.815], [3.658, 9.47, 5.909], [6.687, 8.817, 2.135], [6.285, 12.201, 0.204], [6.047, 2.448, 2.245], [5.181, 3.456, 5.842], [8.315, 5.158, 4.09], [1.211, 8.455, 8.502], [2.971, 9.111, 11.344], [0.324, 9.931, 4.25], [2.525, 5.982, 6.218], [11.852, 12.615, 5.49], [3.499, 11.15, 2.606], [3.682, 5.82, 9.856], [2.174, 12.806, 6.299], [7.177, 11.944, 3.947], [0.647, 0.043, 2.776], [12.475, 7.572, 12.678], [8.422, 3.555, 8.659], [12.464, 10.675, 10.256], [9.705, 4.801, 12.57], [4.489, 2.177, 11.16], [11.781, 12.883, 10.7], [0.117, 10.56, 0.532], [1.315, 4.396, 12.237], [0.907, 2.395, 5.263], [11.12, 5.42, 9.877], [7.532, 8.505, 5.829], [9.899, 10.529, 13.007], [13.244, 5.251, 8.861], [8.727, 0.135, 8.878], [4.501, 12.284, 10.81], [5.538, 4.949, 12.895]], "Te": [[8.528, 1.392, 5.465], [9.244, 9.999, 7.036], [10.396, 7.366, 8.202], [11.817, 4.711, 5.917], [13.408, 3.417, 1.864], [10.085, 13.561, 2.46], [8.859, 6.852, 0.21], [13.202, 2.522, 12.784]]}}, "run_times": ["a learned potential's quench at 0.5 K/ps in LAMMPS, 4 melts to a run, 4 runs (399 to 401 atoms): 4,394 to 4,482 s each on 4 vCPUs (Intel Xeon).", "a learned potential's quench of 6 small cells in LAMMPS (82 atoms): 174 s on 4 vCPUs (Intel Xeon).", "r²SCAN-D3 relaxation, 6 runs (80 to 82 atoms): 172 to 511 s each on 16 vCPUs (AMD EPYC, Intel Xeon).", "r²SCAN-D3 single point, 6 runs (80 to 82 atoms): 11 to 19 s each on 16 vCPUs (AMD EPYC, Intel Xeon).", "HSE06 single point, 6 runs (80 to 82 atoms): 28 to 48 s each on 16 vCPUs (AMD EPYC, Intel Xeon)."]}